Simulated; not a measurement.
{"formula": "Zn2Ta2O7", "space_group": "C2/c", "property": "elastic stiffness", "method": {"name": "r²SCAN, from the stresses under strains of about 1% with the atoms relaxed, at 0 K", "program": "dft", "known_error": "In our tests of r²SCAN on semiconductors and insulators without moments, the bulk modulus was typically 6% from the measured one (167 crystals), and the shear modulus 4%, mostly too high (57)."}, "notes": ["The constants are the independent ones, in Voigt's notation, with x along a and y in the plane of a and b.", "The values leave out spin–orbit coupling.", "The remaining notes are on the crystal's structure and ground state.", "In a wide-gap oxide of Ti, V, Nb, Ta, Mo or W, the gap in r²SCAN is typically 0 to 15% below the measured edge of absorption, by our tests."], "caution": "The crystal's structure or ground state is in some doubt; see the notes after the results.", "values": {"bulk_modulus_GPa": null, "shear_modulus_GPa": null, "young_modulus_GPa": null, "poisson_ratio": null, "elastically_stable": false, "elastic_constants_GPa": {"C11": 204, "C12": 77.2, "C13": 83.4, "C22": 81.3, "C23": 42.3, "C33": 125, "C44": -4.8, "C55": 39.6, "C66": 33.9, "C15": -0.3, "C25": 1.3, "C35": 12.6, "C46": -9.8}, "density_g_per_cm3": 6.76}, "structure": {"cell": {"a": 6.713, "b": 8.558, "c": 11.084, "beta": 111.13}, "sites": [["Zn", "8f", 0.203, 0.0646, 0.4962], ["Ta", "8f", 0.3002, 0.2179, 0.804], ["O", "4e", 0, 0.7502, 0.25], ["O", "8f", 0.1121, 0.1172, 0.0777], ["O", "8f", 0.1547, 0.2945, 0.3586], ["O", "8f", 0.186, 0.4738, 0.1236]], "relaxed_in": "r²SCAN", "starting_structure": "a guess, made by putting other elements into another crystal's structure, and relaxing or resizing it with learned potentials"}, "ground_state": {"method": "r²SCAN", "program": "dft", "energy_above_hull_meV_per_atom": 77, "magnetic_order": "none"}, "notes_on_the_results": {"notes": ["The crystal is mechanically unstable, and has no moduli: a strain in the proportions ε₄ = 1, ε₆ = 0.2 lowers its energy.", "The remaining notes are on the crystal's structure and ground state.", "The crystal's relaxation moved far from the starting structure.", "Learned potentials relaxed some other structures of this formula and put them higher, and DFT didn't calculate them, so one may still be lower."]}, "run_times": {"this_property": ["r²SCAN relaxation in a fixed cell for the elastic constants, 9 runs (22 atoms, 72 k-points): from 11 s (3 steps) to 32 s (7 steps) on 16 vCPUs (AMD EPYC), summing to 3.2 min."]}}